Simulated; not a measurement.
{"formula": "Ba3In2(AsO4)4", "space_group": "P2_1/c", "property": "orbital make-up of the electronic states", "method": {"name": "r²SCAN, with Löwdin's projections of the states", "program": "our DFT code", "known_error": "In our tests on 61 crystals, our DFT code and VASP agreed within 0.05 eV on a centre and 1 point on a share nine times in ten, but another choice of orbitals often changes a share by 10 to 60% of itself, and typically moves a centre by 0.1 eV, or by 0.3 for an early metal's d and 0.7 for a metal's p."}, "notes": ["Our DFT code projects the states on free atoms' orbitals, made orthogonal by Löwdin's method, and our own script averages over energy, so counts and shares are approximate.", "A shell's centre is the mean energy of the middle 80% of its filled states, over all its element's atoms, and its marks are the means around their 10% and 90% points. Its count includes its share of the bonds, so a formally empty shell has one too.", "What a shell has below the lowest energy that is counted, as in the 2s bands of N, O and F, is left out, so its count can be short.", "Energies are from the valence-band top, and states are counted down to −12 eV, or −17 for Ba 5p, In 5s and As 4s. A shell may have gaps between its marks, so its centre is a mean and needn't be a level. Weight in a distant band can pull a mark far out, and the centre too.", "The shares of the highest filled and the lowest empty state are means over any states that are degenerate with them. Those within 0.3 eV can differ, since a flatter band nearby can outweigh that state.", "The empty d shell of Ba is projected on for the shares, and not for the counts.", "The d shell of Ba is wide enough to take in part of the neighbours' states, so its weight in the filled states can be too high.", "These states are calculated without spin–orbit coupling, which would split Ba 5p and In 5p.", "The remaining notes are on the crystal's structure and ground state.", "The gap in r²SCAN is typically 20 to 30% too narrow, by our tests."], "caution": "Some of these results are doubtful; see the notes after them.", "values": {"filled_shells": {"Ba 5p": {"electrons_per_atom": 5.9, "centre_eV": -10.09, "lower_mark_eV": -10.4, "upper_mark_eV": -8.9}, "In 5s": {"electrons_per_atom": 0.5, "centre_eV": -5.21, "lower_mark_eV": -8.0, "upper_mark_eV": -2.5}, "In 5p": {"electrons_per_atom": 0.7, "centre_eV": -3.62, "lower_mark_eV": -7.0, "upper_mark_eV": -1.6}, "As 4s": {"electrons_per_atom": 0.5, "centre_eV": -7.76, "lower_mark_eV": -9.2, "upper_mark_eV": -6.8}, "As 4p": {"electrons_per_atom": 1.2, "centre_eV": -4.14, "lower_mark_eV": -5.2, "upper_mark_eV": -2.6}, "O 2p": {"electrons_per_atom": 5.0, "centre_eV": -1.88, "lower_mark_eV": -5.3, "upper_mark_eV": -0.3}}, "shares_within_0.3_eV_of_the_valence_band_top_percent": {"O 2p": 97, "Ba 5d": 1, "the rest": 2}, "shares_within_0.3_eV_of_the_conduction_band_bottom_percent": {"In 5s": 21, "O 2p": 17, "As 4s": 11, "As 4p": 1, "Ba 5d": 1, "In 5p": 1, "the rest": 48}, "shares_of_the_highest_filled_state_percent": {"O 2p": 98, "the rest": 2}, "shares_of_the_lowest_empty_state_percent": {"In 5s": 20, "O 2p": 15, "As 4s": 11, "As 4p": 1, "Ba 5d": 1, "the rest": 53}}, "structure": {"cell": {"a": 8.748, "b": 9.986, "c": 9.39, "beta": 113.65}, "sites": [["Ba", "2a", 0, 0, 0], ["Ba", "4e", 0.267, 0.1885, 0.4246], ["In", "4e", 0.2613, 0.6259, 0.2628], ["As", "4e", 0.0541, 0.6294, 0.8704], ["As", "4e", 0.4166, 0.593, 0.6758], ["O", "4e", 0.0281, 0.5191, 0.2182], ["O", "4e", 0.0862, 0.2266, 0.5998], ["O", "4e", 0.0942, 0.7039, 0.7259], ["O", "4e", 0.2238, 0.5793, 0.0272], ["O", "4e", 0.2767, 0.638, 0.4972], ["O", "4e", 0.3339, 0.0381, 0.2298], ["O", "4e", 0.3955, 0.0607, 0.83], ["O", "4e", 0.4533, 0.7257, 0.8001]], "relaxed_in": "r²SCAN", "starting_structure": "a guess, made by putting other elements into another crystal's structure, and relaxing or resizing it with learned potentials"}, "ground_state": {"method": "r²SCAN", "program": "our DFT code", "energy_above_hull_meV_per_atom": 0, "magnetic_order": "none"}, "notes_on_the_results": {"notes": ["The highest energy at which Ba 5p holds most of the states is −9.61 eV, and the next band begins 1.05 eV above that.", "The rest of the states lies in shells that aren't named, such as most elements' outer s, or in no orbital, as between the atoms. At the conduction-band bottom it is so large that the named shells are a poor description. Most metals' empty p shells aren't projected on, so their neighbours' counts and shares take in part of that weight."]}, "run_times": {"this_property": ["Our DFT code, r²SCAN single point with density of states, 2 runs (50 atoms, 3×3×3 k-mesh, 294-point k-mesh for the density of states): 3.9 to 4.5 min each on 16 vCPUs (AMD EPYC).", "Of these, the runs added for the analysis of the shells (methods run: r²SCAN) used 62 vCPU-minutes.", "Of these, the runs added for the analysis of the band edges (methods run: r²SCAN) used 71 vCPU-minutes.", "A calculation may also rest on runs that weren't added for it."]}}